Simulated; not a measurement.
{"series": "The ideal strength of fluorite-type CoSi2 in tension along [1 0 0], by pressure", "what_changes": "the hydrostatic pressure", "about": "These values are gathered from the members' own records, and the series may have further members that aren't given here. A pair of members is compared in the methods that have both. The methods disagree on it if two put it in opposite orders, each by more than any stated margin, and it's otherwise too close to tell if one is within that margin. Signs are counted likewise. A percentage is null where the mean size is within the margin. Agreement between methods doesn't show that they're right.", "quantities": [{"quantity": "the peak stress, in GPa", "methods_and_checks": [{"for": ["-2 GPa", "4 GPa", "8 GPa"], "about": "The ideal strength is the first peak of the true stress against the engineering strain, along a path that keeps the cell's periodicity and the symmetry that the load leaves. It is an upper bound for a crystal with no defects, and real ones usually fail far below it. Each functional followed its own path in VASP 6.6.1 (a patched build). Values of this sort haven't been checked against measurements."}, {"for": ["0 GPa"], "about": "The ideal strength is the first peak of the true stress against the engineering strain, along a path that keeps the cell's periodicity and the symmetry that the load leaves. It is an upper bound for a crystal with no defects, and real ones usually fail far below it. Each functional followed its own path in VASP 6.6.1 (a patched build). On the cases calculated so far, the main method missed its check against published measurements, most of them taken from abstracts or at second hand: the limit in tension should be at least the strength of the best whiskers, nanowires and sheets, and was 2.4 times that at the median of 31 axes. But it was over 10% below in 5, mostly fcc metals along [1 1 0], whose measurements are themselves doubtful. Over all, the order was right in 84% of the pairs whose measurements differ by over 30%."}], "members": [{"member": "-2 GPa", "note": "In r²SCAN the path becomes unstable at about 14.4% strain and 14.4 GPa, which is 36% of its highest stress, by a soft phonon at q = (0, 1, 0). Beyond that the crystal would leave this path. It may fail there, or turn into a less symmetric form that carries more, which wasn't followed. At the highest stress, r²SCAN has a state with moments of up to 1.86 μB that is 131.4 meV an atom lower. On the same structure its stress is about 27.0 GPa, against 40.5 without spin.", "r2SCAN": 40.5, "PBEsol": 39.1, "RPBE": 32.9}, {"member": "0 GPa", "note": "In r²SCAN the path becomes unstable at about 13.9% strain and 14.4 GPa, which is 34% of its highest stress, by a soft phonon at q = (0, 1, 0). Beyond that the crystal would leave this path. It may fail there, or turn into a less symmetric form that carries more, which wasn't followed. At the highest stress, r²SCAN has a state with moments of up to 1.88 μB that is 144.0 meV an atom lower. On the same structure its stress is about 30.0 GPa, against 42.7 without spin.", "r2SCAN": 42.7, "PBEsol": 41.2, "RPBE": 34.9}, {"member": "4 GPa", "note": "In r²SCAN the path becomes unstable at about 13.0% strain and 14.5 GPa, which is 31% of its highest stress, by a soft phonon at q = (0, 1, 0). Beyond that the crystal would leave this path. It may fail there, or turn into a less symmetric form that carries more, which wasn't followed. At the highest stress, r²SCAN has a state with moments of up to 1.84 μB that is 129.0 meV an atom lower. On the same structure its stress is about 34.2 GPa, against 47.0 without spin.", "r2SCAN": 47.0, "PBEsol": 45.3, "RPBE": 39.0}, {"member": "8 GPa", "note": "In r²SCAN the path becomes unstable at no more than 12.5% strain and 14.8 GPa, which is 29% of its highest stress, by a soft phonon at q = (0, 1, 0). Beyond that the crystal would leave this path. It may fail there, or turn into a less symmetric form that carries more, which wasn't followed. In PBEsol there is no peak. The stress hadn't clearly fallen at a strain of 70.0%, where the path was ended. Its highest was 49.5 GPa. In RPBE there is no peak. The stress hadn't clearly fallen at a strain of 70.0%, where the path was ended. Its highest was 43.1 GPa. At the highest stress, r²SCAN has a state with moments of up to 1.84 μB that is 133.7 meV an atom lower. On the same structure its stress is about 39.5 GPa, against 51.2 without spin.", "r2SCAN": 51.2}], "agreement": {"margin": 0.2, "all methods": {"on_each_member's_sign": {"agree": 3, "disagree": 0}, "on_each_pair's_order": {"agree": 3, "disagree": 0}}, "PBEsol against r2SCAN": {"on_each_member's_sign": {"agree": 3, "disagree": 0}, "on_each_pair's_order": {"agree": 3, "disagree": 0}, "mean_difference": -1.53, "mean_absolute_difference_as_percent_of_the_mean_size": 3.5, "mean_absolute_difference_in_changes_between_members_as_percent_of_their_mean_size": 4.6}, "RPBE against r2SCAN": {"on_each_member's_sign": {"agree": 3, "disagree": 0}, "on_each_pair's_order": {"agree": 3, "disagree": 0}, "mean_difference": -7.8, "mean_absolute_difference_as_percent_of_the_mean_size": 18.0, "mean_absolute_difference_in_changes_between_members_as_percent_of_their_mean_size": 6.2}}}, {"quantity": "the strain at the peak, in per cent", "methods_and_checks": [{"for": ["-2 GPa", "4 GPa", "8 GPa"], "about": "The ideal strength is the first peak of the true stress against the engineering strain, along a path that keeps the cell's periodicity and the symmetry that the load leaves. It is an upper bound for a crystal with no defects, and real ones usually fail far below it. Each functional followed its own path in VASP 6.6.1 (a patched build). Values of this sort haven't been checked against measurements."}, {"for": ["0 GPa"], "about": "The ideal strength is the first peak of the true stress against the engineering strain, along a path that keeps the cell's periodicity and the symmetry that the load leaves. It is an upper bound for a crystal with no defects, and real ones usually fail far below it. Each functional followed its own path in VASP 6.6.1 (a patched build). On the cases calculated so far, the main method missed its check against published measurements, most of them taken from abstracts or at second hand: the limit in tension should be at least the strength of the best whiskers, nanowires and sheets, and was 2.4 times that at the median of 31 axes. But it was over 10% below in 5, mostly fcc metals along [1 1 0], whose measurements are themselves doubtful. Over all, the order was right in 84% of the pairs whose measurements differ by over 30%."}], "members": [{"member": "-2 GPa", "note": "In r²SCAN the path becomes unstable at about 14.4% strain and 14.4 GPa, which is 36% of its highest stress, by a soft phonon at q = (0, 1, 0). Beyond that the crystal would leave this path. It may fail there, or turn into a less symmetric form that carries more, which wasn't followed. At the highest stress, r²SCAN has a state with moments of up to 1.86 μB that is 131.4 meV an atom lower. On the same structure its stress is about 27.0 GPa, against 40.5 without spin.", "r2SCAN": 55.0, "PBEsol": 55.0, "RPBE": 55.0}, {"member": "0 GPa", "note": "In r²SCAN the path becomes unstable at about 13.9% strain and 14.4 GPa, which is 34% of its highest stress, by a soft phonon at q = (0, 1, 0). Beyond that the crystal would leave this path. It may fail there, or turn into a less symmetric form that carries more, which wasn't followed. At the highest stress, r²SCAN has a state with moments of up to 1.88 μB that is 144.0 meV an atom lower. On the same structure its stress is about 30.0 GPa, against 42.7 without spin.", "r2SCAN": 57.5, "PBEsol": 55.0, "RPBE": 55.0}, {"member": "4 GPa", "note": "In r²SCAN the path becomes unstable at about 13.0% strain and 14.5 GPa, which is 31% of its highest stress, by a soft phonon at q = (0, 1, 0). Beyond that the crystal would leave this path. It may fail there, or turn into a less symmetric form that carries more, which wasn't followed. At the highest stress, r²SCAN has a state with moments of up to 1.84 μB that is 129.0 meV an atom lower. On the same structure its stress is about 34.2 GPa, against 47.0 without spin.", "r2SCAN": 57.5, "PBEsol": 57.5, "RPBE": 60.0}, {"member": "8 GPa", "note": "In r²SCAN the path becomes unstable at no more than 12.5% strain and 14.8 GPa, which is 29% of its highest stress, by a soft phonon at q = (0, 1, 0). Beyond that the crystal would leave this path. It may fail there, or turn into a less symmetric form that carries more, which wasn't followed. In PBEsol there is no peak. The stress hadn't clearly fallen at a strain of 70.0%, where the path was ended. Its highest was 49.5 GPa. In RPBE there is no peak. The stress hadn't clearly fallen at a strain of 70.0%, where the path was ended. Its highest was 43.1 GPa. At the highest stress, r²SCAN has a state with moments of up to 1.84 μB that is 133.7 meV an atom lower. On the same structure its stress is about 39.5 GPa, against 51.2 without spin.", "r2SCAN": 60.0}], "agreement": {"margin": 2.0, "all methods": {"on_each_member's_sign": {"agree": 3, "disagree": 0}, "on_each_pair's_order": {"agree": 1, "disagree": 0, "too_close_to_tell": 2}}, "PBEsol against r2SCAN": {"on_each_member's_sign": {"agree": 3, "disagree": 0}, "on_each_pair's_order": {"agree": 1, "disagree": 0, "too_close_to_tell": 2}, "mean_difference": -0.833, "mean_absolute_difference_as_percent_of_the_mean_size": 1.5, "mean_absolute_difference_in_changes_between_members_as_percent_of_their_mean_size": null}, "RPBE against r2SCAN": {"on_each_member's_sign": {"agree": 3, "disagree": 0}, "on_each_pair's_order": {"agree": 1, "disagree": 0, "too_close_to_tell": 2}, "mean_difference": 0.0, "mean_absolute_difference_as_percent_of_the_mean_size": 2.9, "mean_absolute_difference_in_changes_between_members_as_percent_of_their_mean_size": null}}}]}